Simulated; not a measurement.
{"title": "Ordered monolayers of R–SH (R = octyl) on bare tetragonal W₂N(001), of the β-Mo₂N type", "method": "Plane-wave PAW DFT in VASP 6.6.1, at 0 K with no vibrations. rev-vdW-DF2 relaxed the structures, and r²SCAN+rVV10, optB88-vdW and BEEF-vdW are single points on those. The three vdW-DFs use VASP's recommended PAW datasets at 500 eV, and r²SCAN+rVV10 harder ones at 600 eV. The single points have real-space projectors, a dipole correction and on a metal a finer mesh of k-points than the relaxations. Smearing is Gaussian, of 0.15 eV on a metal and otherwise 0.03, and energies are extrapolated to none. At each density, rigid molecules with extended chains were packed from random starts, the learned potential PET-MAD-S with D3 relaxed and varied the best of those, and DFT relaxed the lowest few. The free molecule is the lowest of up to four conformers, with its chain extended. Where a layer seemed to lie too high it had a further start, which was built from a like layer with another tail or on a like face, or came from a longer search on the potential.", "known_errors": "This kind of calculation missed our marks against measured monolayers, each of which was compared at its measured density, or else at the one with the lowest energy per molecule. For 33 layers the change of work function was off by 0.5 to 0.6 eV (69 to 87%, by the functional), mostly too negative, which is about as poor as guessing one value. Only 8 of those were measured from a clean face, and there rev-vdW-DF2 was off by 0.4 eV (56%). The tilts of 22 were off by 23° (109%), mostly too large. The thicknesses of 13 were off by 18%, and the densities of 18 by 19%, both mostly too small. The energies are unchecked. A second, harder search of 55 random layers found a packing over 0.1 eV lower for 3 of them, by up to 0.3 eV (16%). It moved their changes of work function, which depend strongly on the packing, by about 0.14 eV (12%) on average, and by up to 1.6 eV. Finer k-points moved 16 layers' energies by at most 0.02 eV (0.3% on average). The layer is a perfect crystal with at most three molecules in its cell, on a flat face. So small a cell can space the heads unevenly, which overstates a layer's crowding. A real layer has disordered chains, domains and pinholes, and may rebuild the face, as thiolates do on Cu, Ag and Au by binding adatoms. The search started from the stated form of the head, with acidic protons free to move, so another form may be lower. No barrier to forming the layer, or to its falling apart, was calculated. The energies leave out the entropy that a gas loses on binding, and any solvent, so they don't by themselves say which density forms. ", "face": {"name": "bare tetragonal W₂N(001), of the β-Mo₂N type", "made": "The slab was cut from the bulk crystal, with 4 atomic layers. The lowest 2 are held at the bulk's places. The best arrangements from annealing with the learned potential PET-MAD-S were at most 0.01 eV lower in DFT. It keeps the lattice constants of r²SCAN+rVV10, and was relaxed again in each layer's own cell.", "caveat": "This ordered crystal is a model of the cubic phase, whose N atoms are disordered.", "known_error": "The values are for the face as it was prepared, unless a doubt says otherwise. "}, "molecule": {"formula": "C₈H₁₈S", "smiles": "SCCCCCCCC", "R": "octyl"}, "equation": "R–SH → RS* + ½ H₂", "notation": "* marks what is on the face, and a negative energy is downhill from the clean face and the gas. A tilt is from the face's normal, and the thickness runs from the clean face's highest atom to each molecule's highest, both other than H, and is averaged over the cell's molecules. The change of work function is that of the vacuum level over the face, against that under the slab.", "layers": [{"molecules_per_nm²": 5.46, "area_per_molecule_Å²": 18.3, "molecules_in_the_cell": 1, "k_points": "10×10", "energy_per_area_in_rev-vdW-DF2_eV_per_nm²": -15.5, "work_function_of_the_clean_slab_eV": {"rev-vdW-DF2": 4.23, "r²SCAN+rVV10": 3.92, "optB88-vdW": 4.23, "BEEF-vdW": 4.18}, "tilt_of_each_tail_degrees": [22], "thickness_Å": 11.3, "gauche_bonds_within_the_cell's_tails": 0, "each_molecule's_bonds_to_the_face_Å": ["S–W 2.53, S–W 2.54"], "packings_relaxed_with_the_potential": 50, "DFT's_other_packings_above_it_eV_per_molecule": [0.0, 0.01]}, {"molecules_per_nm²": 3.64, "area_per_molecule_Å²": 27.5, "molecules_in_the_cell": 2, "k_points": "5×7", "energy_per_area_in_rev-vdW-DF2_eV_per_nm²": -10.4, "work_function_of_the_clean_slab_eV": {"rev-vdW-DF2": 4.23, "r²SCAN+rVV10": 3.92, "optB88-vdW": 4.23, "BEEF-vdW": 4.18}, "tilt_of_each_tail_degrees": [54, 50], "thickness_Å": 8.4, "gauche_bonds_within_the_cell's_tails": 0, "each_molecule's_bonds_to_the_face_Å": ["S–W 2.49, S–W 2.58", "S–W 2.53, S–W 2.54"], "packings_relaxed_with_the_potential": 80, "DFT's_other_packings_above_it_eV_per_molecule": [0.05, 0.08, 0.13]}], "between_the_densities": {"molecules_per_nm²_with_the_lowest_energy_per_molecule": {"rev-vdW-DF2": 3.64, "r²SCAN+rVV10": 3.64, "optB88-vdW": 5.46, "BEEF-vdW": 3.64}, "one_density_is_within_0.05_eV_of_the_lowest_in_every_method": true, "energy_of_each_added_molecule_eV": {"from 3.64 to 5.46 per nm²": {"optB88-vdW": -3.1}}, "note": "An added molecule's energy is a small difference between two layers, which magnifies their errors several times."}, "structure_of_one_layer": {"molecules_per_nm²": 5.46, "cell_Å": [[3.026, -3.026, 0.0], [3.026, 3.026, 0.0], [0.0, 0.0, 36.0]], "atoms_Å": ["W 3.03 -0.00 1.00 held", "N 1.51 -1.51 1.14 held", "W 0.00 0.00 1.29 held", "W 1.51 1.51 2.96 held", "N 3.03 0.00 3.10 held", "W 1.51 -1.51 3.25 held", "W 3.00 -3.03 5.15", "N 4.54 -1.53 5.07", "W 3.03 -0.05 5.35", "W 1.55 -1.45 7.05", "N -0.09 -0.01 7.29", "W 4.63 -1.68 7.16", "S 2.14 -0.13 9.14", "C 0.76 -0.19 10.37", "C 1.04 0.75 11.54", "C 0.01 0.60 12.66", "C 0.30 1.49 13.87", "C -0.68 1.28 15.03", "C -0.39 2.15 16.25", "C -1.33 1.88 17.42", "C -1.06 2.73 18.66", "H 0.70 -1.24 10.70", "H -0.18 0.06 9.86", "H 1.05 1.79 11.17", "H 2.05 0.54 11.94", "H -0.01 -0.46 12.99", "H -1.00 0.81 12.27", "H 0.28 2.55 13.56", "H 1.33 1.29 14.23", "H -1.71 1.48 14.68", "H -0.66 0.22 15.33", "H 0.65 1.99 16.58", "H -0.45 3.22 15.97", "H -1.26 0.81 17.69", "H -2.38 2.04 17.09", "H -1.17 3.81 18.44", "H -1.75 2.48 19.48", "H -0.03 2.58 19.03"]}, "run_times": ["rev-vdW-DF2 relaxation of a molecule in VASP, with the learned potential PET-MAD-S choosing the steps, 2 runs (27 atoms): 268 to 273 s each on 32 vCPUs (AMD EPYC).", "single points of a molecule in VASP, in rev-vdW-DF2, optB88-vdW, BEEF-vdW (27 atoms): 271 s on 32 vCPUs (AMD EPYC).", "single points of a molecule in VASP, in r²SCAN+rVV10 (27 atoms): 659 s on 32 vCPUs (AMD EPYC).", "rev-vdW-DF2 relaxation of a molecule in VASP, with the learned potential PET-MAD-S choosing the steps (2 atoms): 160 s on 8 vCPUs (AMD EPYC).", "single points of a molecule in VASP, in rev-vdW-DF2, optB88-vdW, BEEF-vdW (2 atoms): 206 s on 8 vCPUs (AMD EPYC).", "single points of a molecule in VASP, in r²SCAN+rVV10 (2 atoms): 183 s on 8 vCPUs (AMD EPYC).", "search over packings with the learned potential PET-MAD-S and D3 (38 atoms): 111 s on 16 vCPUs (Intel Xeon).", "rev-vdW-DF2 relaxation in VASP, with the learned potential PET-MAD-S choosing the steps, 7 runs (12 to 38 atoms): 583 to 3,187 s each on 16 vCPUs (AMD EPYC, Intel Xeon).", "single points in VASP, in rev-vdW-DF2, optB88-vdW, BEEF-vdW, 3 runs (12 to 38 atoms): 1,368 to 4,484 s each on 16 vCPUs (AMD EPYC).", "single points in VASP, in r²SCAN+rVV10, 4 runs (12 to 88 atoms): 733 to 5,423 s each on 32 vCPUs (AMD EPYC, Intel Xeon).", "single points in VASP, in rev-vdW-DF2, with spin (38 atoms): 537 s on 16 vCPUs (AMD EPYC).", "search over packings with the learned potential PET-MAD-S and D3 (88 atoms): 387 s on 32 vCPUs (AMD EPYC).", "rev-vdW-DF2 relaxation in VASP, with the learned potential PET-MAD-S choosing the steps, 4 runs (88 atoms): 2,089 to 7,334 s each on 32 vCPUs (AMD EPYC, Intel Xeon).", "single points in VASP, in rev-vdW-DF2, optB88-vdW, BEEF-vdW (88 atoms): 2,592 s on 32 vCPUs (Intel Xeon).", "single points in VASP, in rev-vdW-DF2, with spin (88 atoms): 1,276 s on 32 vCPUs (Intel Xeon)."]}